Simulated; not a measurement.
{"material": "Fm-3m YP(100) on I-43d Th₃P₄(100)", "family": "metals on semiconductors and insulators", "design": {"substrate": "Th3P4", "film": "YP", "fit": 1}, "method": "One abrupt interface between two stoichiometric slabs in vacuum, at 0 K, with the film strained to the substrate. Indices are on the axes of each space group's standard setting. Each crystal was relaxed beforehand in r²SCAN+rVV10 in VASP. The learned potential PET-MAD ranked its faces and endings, and with D3 chose the arrangement, and but for magnetic metals and some other magnets set the film's thinning and inner displacements and each slab's far face, which DFT holds as they are. r²SCAN+rVV10 in our DFT code (PAW, 480 eV, dipole correction) relaxed up to 6 Å on each side of the interface, and the same atoms of each slab alone, for up to three pairs of endings. The values are those of the pair with the highest work of separation less the cost of its two cuts, which is the potential's less what the bare slabs gain in DFT. Band edges are those of the unstrained bulk crystals in HSE06, plus any spin–orbit shift from r²SCAN in VASP, lined up by the atoms' potentials in each slab's middle, and followed to the interface along any field there.", "check_against_measurements": {"summary": "The barriers were compared with published measurements on 249 pairs, whatever face was measured and with a pair's two barriers related by its measured gap, and were 0.45 eV off for electrons and 0.53 for holes (root mean square), with the largest misses on wide gaps. Their differences between two substrates under one metal beat predicting none, though for electrons only narrowly without the gaps of over 5 eV, but those between two metals on one substrate didn't: they were 0.44 eV off against 0.38, though 70% of those measured at 0.2 eV or more had the right sign. The works were compared with those of 62 pairs, mostly from liquid drops on ceramics or glass and then raised by 28% (the median by which the solid metals' calculated surface energies exceed their liquids' measured surface tensions), and were 0.76 J/m² too high on average, most of all on nitrides, SiC and diamond, and their differences were worse than predicting none (1.04 against 0.54 J/m²). The dipole is unchecked. Where two metals' barriers were calculated to differ by 0.65 eV or more, the measured difference was typically a third of that, so a ranking of metals is the calculation's, and may not hold in real contacts. The 25 electron barriers that were calculated at 0.6 eV or less, with 1.5 eV or more for holes, were 0.5 eV too low on average. About a fifth of the library was added after this comparison: most of its magnets, ordered alloys and semimetals, every crystal of over 24 atoms, and those with Pr, Nd or a noble gas. Eleven electron barriers with those metals, seven of them Cr's, were then 0.77 eV off, or 0.43 without Cr on BN, which was 2.2 eV too low. Three more were stopped unfinished.", "properties": {"electron barrier": {"bar": "missed, with an error in a change of substrate of 0.63 eV, against a bar of 0.40 and 1.31 for predicting no change", "least_change_taken_as_resolved": "0.65 eV"}, "hole barrier": {"bar": "missed, with an error in a change of substrate of 0.80 eV, against a bar of 0.40 and 1.71 for predicting no change", "least_change_taken_as_resolved": "0.8 eV"}}, "failed": {"a barrier's change between two metals on one substrate": "an error of 0.44 eV, against a bar of 0.40 and 0.38 for predicting no change", "work of separation": "an error in a change of 1.04 J/m², against a bar of 0.45 and 0.54 for predicting no change"}}, "known_limit": "Against measurements of liquid metals on crystals with a gap, this method's works of separation did worse than predicting no change. They are those of ideal, clean faces, and can be many times the measured ones, above all on diamond, SiC and nitrides.", "warnings": ["Nothing tests how far the two crystals would react in time, or whether this interface could be grown. Other faces, endings or oxygen contents can give very different values."], "caution": "Some of these results are doubtful; see the notes after them.", "substrate": {"formula": "Th3P4", "space_group": "I-43d", "lattice_lengths_A": [8.649, 8.649, 8.649], "face": "(100)", "cells_in_the_ending": 1, "outer_planes_before_relaxing": "Th, P₂ at 0.7 Å, Th at 1.1 Å, P₂ at 1.5 Å (the cut goes through a plane of Th₂, and leaves it partly filled, with Th)", "on_the_relaxed_bare_face": "each element's outermost atom lies at a depth of 0.0 Å for Th and 0.2 Å for P", "hse06_gap_eV": 0.55, "r2scan_rvv10_gap_without_spin_orbit_coupling_eV": 0.49, "spin_orbit_coupling_included": true, "bare_ionisation_energy_eV": 3.92, "bare_electron_affinity_eV": 3.38}, "film": {"formula": "YP", "space_group": "Fm-3m", "lattice_lengths_A": [5.67, 5.67, 5.67], "face": "(100)", "cells_in_the_ending": 1, "outer_planes_before_relaxing": "YP, YP at 2.8 Å", "on_the_relaxed_bare_face": "each element's outermost atom lies at a depth of 0.0 Å for P and 0.1 Å for Y", "note": "The lattice lengths are the unstrained crystal's, and the bare levels the strained film's.", "bare_work_function_eV": 4.03}, "fit": "5 cells of YP(100) on 1 of Th₃P₄(100), with [031] along [001], in 74.8 Å² and 127 atoms; the film is strained by −3.5% and −3.5% in the plane and +0.6% along its normal", "values": {"electron_barrier_eV": 0.29, "hole_barrier_eV": 0.26, "work_of_separation_J_per_m2": 1.18, "shortest_distance_across_A": 2.74, "interface_dipole_eV": 0.36}, "standard_errors": {}, "definitions": {"electron_barrier_eV": "The substrate's conduction edge less the Fermi level.", "hole_barrier_eV": "The Fermi level less the substrate's valence edge.", "work_of_separation_J_per_m2": "The energy to part the interface into two relaxed slabs, with the film still strained.", "shortest_distance_across_A": "The shortest distance between an atom of the substrate and one of the film.", "interface_dipole_eV": "How far joining raises the film's levels against the substrate's, from where a common vacuum level puts them."}, "search": ["the learned potential PET-MAD, with D3's dispersion, relaxed 32 placings, and has a work of separation of 1.26 J/m² for this one", "Th₃P₄ ends, before relaxing and in one cell of its face, in Th, P₂ at 0.7 Å, Th at 1.1 Å, P₂ at 1.5 Å (the cut goes through a plane of Th₂, and leaves it partly filled, with Th)", "YP ends, before relaxing and in one cell of its face, in YP, YP at 2.8 Å"], "other_endings": [], "bonding": "shortest distance across 2.74 Å (P–Th, the film's atom first); contacts within 1.17 times their covalent radii and 0.7 Å of both atoms' shortest: P–Th 2.7 per nm² at 2.74–3.02 Å, Y–P 5.3 per nm² at 2.78–3.32 Å", "structure": {"cell_A": [[8.649, 0.0, 0.0], [0.0, 8.649, 0.0], [0.0, 0.0, 50.4]], "symbols": "Th P P Th P P Th Th P P Th P P Th Th P P Th P P Th Th P P Th P P Th Th P P Th P P Th Th P P Th P P Th Th P P Th P P Th Th P P Th P P Th Th P P Th P P Th Th P P Th P P Th Th P P Th P P Th Y P Y P Y P Y P Y P Y P Y P Y P Y P Y P Y P Y P Y P Y P Y P Y P Y P Y P Y P Y P Y P Y P Y P Y P Y P", "substrate_atoms": 77, "positions_from_the_learned_potential_A": [[4.01, 1.07, 6.82], [1.47, 1.74, 7.18], [3.3, 7.07, 6.99], [2.15, 4.5, 7.79], [8.04, 4.97, 8.06], [4.91, 3.61, 7.9], [7.56, 2.2, 8.69], [5.56, 6.39, 8.65], [7.95, 8.01, 9.31], [4.98, 0.6, 9.36], [2.08, 8.62, 9.7], [1.49, 2.85, 10.2], [2.86, 5.87, 10.18], [8.64, 5.42, 10.85], [4.31, 3.22, 10.83], [5.81, 5.82, 11.47], [7.16, 2.82, 11.46], [6.49, 8.65, 11.89], [3.65, 0.68, 12.3], [0.68, 7.97, 12.3], [3.24, 6.49, 12.98], [1.08, 2.16, 12.98], [3.65, 3.65, 13.66], [0.68, 5.0, 13.66], [6.49, 4.32, 14.06], [5.81, 7.17, 14.47], [7.17, 1.48, 14.47], [4.32, 1.08, 15.14], [0.0, 7.57, 15.14], [1.48, 1.48, 15.82], [2.84, 7.17, 15.82], [2.16, 4.32, 16.23], [7.97, 5.0, 16.63], [5.0, 3.65, 16.63], [7.57, 2.16, 17.31], [5.41, 6.49, 17.31], [7.97, 7.97, 17.99], [5.0, 0.68, 17.99], [2.16, 0.0, 18.39], [1.48, 2.84, 18.79], [2.84, 5.81, 18.79], [0.0, 5.41, 19.47], [4.32, 3.24, 19.47], [5.81, 5.81, 20.15], [7.17, 2.84, 20.15], [6.49, 0.0, 20.55], [3.65, 0.68, 20.95], [0.68, 7.97, 20.95], [3.24, 6.49, 21.63], [1.08, 2.16, 21.63], [3.65, 3.65, 22.31], [0.68, 5.0, 22.31], [6.49, 4.32, 22.71], [5.81, 7.17, 23.12], [7.17, 1.48, 23.12], [4.32, 1.08, 23.79], [0.0, 7.57, 23.79], [1.48, 1.48, 24.47], [2.84, 7.17, 24.47], [2.17, 4.36, 24.85], [7.99, 5.0, 25.37], [4.97, 3.64, 25.37], [7.57, 2.16, 25.95], [5.42, 6.45, 25.97], [7.95, 7.96, 26.58], [4.96, 0.7, 26.55], [2.2, 8.49, 26.99], [1.57, 2.86, 27.2], [2.78, 5.75, 27.52], [8.6, 5.32, 28.28], [4.33, 3.37, 28.24], [5.76, 5.86, 28.88], [7.1, 2.72, 28.91], [6.3, 8.59, 29.03], [3.6, 0.81, 29.44], [0.49, 7.86, 29.42], [1.02, 1.84, 29.66], [0.28, 7.75, 43.45], [8.07, 5.15, 43.58], [8.07, 5.15, 40.69], [0.28, 7.75, 40.67], [0.28, 7.75, 37.83], [8.07, 5.15, 37.83], [8.05, 5.15, 34.95], [0.28, 7.73, 35.0], [0.31, 7.69, 32.18], [8.11, 5.11, 31.87], [2.01, 4.29, 43.45], [1.15, 1.69, 43.58], [1.15, 1.69, 40.69], [2.01, 4.29, 40.67], [2.01, 4.29, 37.83], [1.15, 1.69, 37.83], [1.14, 1.69, 35.08], [2.0, 4.29, 35.04], [2.02, 4.35, 32.31], [1.11, 1.72, 32.38], [5.47, 6.02, 43.45], [4.61, 3.42, 43.58], [4.61, 3.42, 40.69], [5.47, 6.02, 40.67], [5.47, 6.02, 37.83], [4.61, 3.42, 37.83], [4.61, 3.44, 34.95], [5.49, 6.01, 34.9], [5.46, 5.99, 31.88], [4.53, 3.44, 31.92], [7.2, 2.56, 43.45], [6.34, 8.61, 43.58], [6.34, 8.61, 40.69], [7.2, 2.56, 40.67], [7.2, 2.56, 37.83], [6.34, 8.61, 37.83], [6.34, 8.6, 34.95], [7.18, 2.56, 34.95], [7.11, 2.6, 32.12], [6.35, 8.61, 32.01], [3.74, 0.83, 43.45], [2.88, 6.88, 43.58], [2.88, 6.88, 40.69], [3.74, 0.83, 40.67], [3.74, 0.83, 37.83], [2.88, 6.88, 37.83], [2.9, 6.89, 34.99], [3.75, 0.85, 35.01], [3.74, 0.81, 32.2], [2.9, 6.87, 32.21]], "relaxed_positions_A": [[4.01, 1.07, 6.82], [1.47, 1.74, 7.18], [3.3, 7.07, 6.99], [2.15, 4.5, 7.79], [8.04, 4.97, 8.06], [4.91, 3.61, 7.9], [7.56, 2.2, 8.69], [5.56, 6.39, 8.65], [7.95, 8.01, 9.31], [4.98, 0.6, 9.36], [2.08, 8.62, 9.7], [1.49, 2.85, 10.2], [2.86, 5.87, 10.18], [8.64, 5.42, 10.85], [4.31, 3.22, 10.83], [5.81, 5.82, 11.47], [7.16, 2.82, 11.46], [6.49, 8.65, 11.89], [3.65, 0.68, 12.3], [0.68, 7.97, 12.3], [3.24, 6.49, 12.98], [1.08, 2.16, 12.98], [3.65, 3.65, 13.66], [0.68, 5.0, 13.66], [6.49, 4.32, 14.06], [5.81, 7.17, 14.47], [7.17, 1.48, 14.47], [4.32, 1.08, 15.14], [0.0, 7.57, 15.14], [1.48, 1.48, 15.82], [2.84, 7.17, 15.82], [2.16, 4.32, 16.23], [7.97, 5.0, 16.63], [5.0, 3.65, 16.63], [7.57, 2.16, 17.31], [5.41, 6.49, 17.31], [7.97, 7.97, 17.99], [5.0, 0.68, 17.99], [2.16, 0.0, 18.39], [1.48, 2.84, 18.79], [2.84, 5.81, 18.79], [0.0, 5.41, 19.47], [4.32, 3.24, 19.47], [5.81, 5.81, 20.15], [7.17, 2.84, 20.15], [6.49, 0.0, 20.55], [3.65, 0.68, 20.95], [0.68, 7.97, 20.95], [3.24, 6.49, 21.63], [1.08, 2.16, 21.63], [3.65, 3.65, 22.31], [0.68, 5.0, 22.31], [6.49, 4.32, 22.71], [5.81, 7.17, 23.12], [7.17, 1.48, 23.12], [4.32, 1.08, 23.79], [0.0, 7.57, 23.79], [1.48, 1.48, 24.47], [2.84, 7.17, 24.47], [2.16, 4.35, 24.84], [7.97, 5.01, 25.33], [5.01, 3.63, 25.31], [7.57, 2.15, 25.97], [5.4, 6.47, 25.97], [7.95, 7.94, 26.61], [4.98, 0.72, 26.59], [2.2, 8.54, 27.0], [1.55, 2.91, 27.25], [2.81, 5.77, 27.44], [8.62, 5.38, 28.19], [4.34, 3.38, 28.17], [5.8, 5.85, 28.88], [7.12, 2.74, 28.95], [6.31, 8.61, 29.07], [3.61, 0.92, 29.49], [0.5, 7.9, 29.46], [1.03, 1.88, 29.74], [0.29, 7.73, 43.6], [8.07, 5.14, 43.74], [8.07, 5.14, 40.85], [0.29, 7.73, 40.83], [0.28, 7.73, 37.99], [8.07, 5.14, 37.99], [8.05, 5.14, 35.1], [0.28, 7.72, 35.12], [0.32, 7.66, 32.25], [8.13, 5.08, 32.02], [2.02, 4.27, 43.6], [1.15, 1.68, 43.74], [1.15, 1.68, 40.85], [2.02, 4.27, 40.83], [2.01, 4.27, 37.99], [1.15, 1.68, 37.99], [1.15, 1.66, 35.22], [2.01, 4.27, 35.19], [2.03, 4.31, 32.5], [1.12, 1.69, 32.47], [5.48, 6.0, 43.6], [4.61, 3.41, 43.74], [4.61, 3.41, 40.85], [5.48, 6.0, 40.83], [5.47, 6.0, 37.99], [4.61, 3.41, 37.99], [4.62, 3.42, 35.1], [5.49, 6.0, 35.05], [5.47, 5.94, 31.93], [4.55, 3.41, 32.14], [7.21, 2.54, 43.6], [6.34, 8.6, 43.74], [6.34, 8.6, 40.85], [7.21, 2.54, 40.83], [7.2, 2.54, 37.99], [6.34, 8.6, 37.99], [6.34, 8.57, 35.08], [7.19, 2.54, 35.09], [7.12, 2.57, 32.27], [6.35, 8.58, 32.09], [3.75, 0.81, 43.6], [2.88, 6.87, 43.74], [2.88, 6.87, 40.85], [3.75, 0.81, 40.83], [3.74, 0.81, 37.99], [2.88, 6.87, 37.99], [2.9, 6.88, 35.11], [3.75, 0.82, 35.14], [3.75, 0.78, 32.27], [2.92, 6.82, 32.3]], "largest_force_eV_per_A": 0.029}, "notes_on_the_results": {"warnings": ["Th₃P₄'s bare levels, and so the dipole, are those of its partly filled plane, and may be far from a real surface's. So may the line-up, where the crystals hardly bond.", "YP has few states at its Fermi level, which its faces, strain or doping can therefore move, and it's calculated without spin–orbit coupling."]}, "run_times": ["structure search with the learned potential PET-MAD and D3 (127 atoms): 265 s on 16 vCPUs (AMD EPYC).", "r²SCAN+rVV10 potentials and edges of a bulk crystal in our DFT code (14 atoms): 12 s on 16 vCPUs (AMD EPYC).", "HSE06 band edges of a bulk crystal in our DFT code (14 atoms): 38 s on 16 vCPUs (AMD EPYC).", "r²SCAN+rVV10 relaxation of a slab in our DFT code, 3 runs (50 to 127 atoms): 17 to 248 s each on 16 vCPUs (AMD EPYC).", "r²SCAN+rVV10 single point of a slab in our DFT code (127 atoms): 399 s on 60 vCPUs (Intel Xeon).", "r²SCAN+rVV10 single point of a slab in our DFT code, 2 runs (50 to 77 atoms): 31 to 297 s each on 16 vCPUs (AMD EPYC, Intel Xeon)."]}